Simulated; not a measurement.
{"property": "local vibrational modes of a defect", "host": "zinc-blende AlAs", "formula": "AlAs", "defect": "Be on a site of Al paired with a vacancy of As", "symbol": "Be_Al–v_As", "charge": "+2", "space_group_of_the_host": "F-43m", "series": ["Local modes of Be on a site of Al paired with another defect, in zinc-blende AlAs", "Local modes of Be_Al–v_As in zinc-blende AlAs, by charge", "Local modes of Be_Al–v_As(+2) across hosts"], "method": "Every value is calculated by DFT, and not measured, in the plane-wave PAW program VASP 6.6.1, and is in the meta-GGA r²SCAN unless it's under another method's name. The cell has 64 sites, on the lattice of r²SCAN in our DFT code, with a shifted 2×2×2 k-mesh, a cutoff of 500 eV and the PAW files Al, As_GW and Be. Its charge has a uniform background, and its forces no correction for that. Each run began with a rough one in PBEsol, from neutral atoms, whose mismatch in charge can set off a BRMIX warning there. The form and spin that it starts from were the lowest at this charge in HSE06, in a search of many sites, shapes and spins in our DFT code, on an earlier build, in which this charge is stable for some Fermi levels. That leaves out states whose carrier spreads into the host's bands. Such a search misses a lower form in about 4% of cases. r²SCAN relaxed that start, and moved the light atom (Be#1) by ±0.02 Å along three axes. The other force constants began as the perfect supercell's in r²SCAN, with guessed springs for new bonds. Those that a local mode needs were then calculated, by further moves along it, until at least 95% of it lay along calculated moves. That analysis is by our own code. To compare methods, r²SCAN, the screened hybrid HSE06 and the GGAs PBEsol and RPBE were each set to relax the defect in a cell of 64 sites with one k-point, and to move it there along the highest of those modes, up to three (only the highest of a degenerate set), allowing for a small change in their shape. All keep that one lattice. Each method's own would change its values. There is no dispersion term, spin–orbit coupling, temperature or zero-point expansion of the lattice.", "lab_check": "For modes of heavier atoms, r²SCAN passed a check against 45 measured lines in semiconductors, with none in an oxide. It found no mode for one. Its harmonic values of the rest were 2.0% off on average and 9% at worst, and its changes between defects in one host were 8% off, with the right sign in 269 of the 270 that were over 3%. HSE06 was about 2% off, and PBEsol and RPBE 3 to 4% too low. Over both H and heavier atoms, 45 isotope shifts were 4.6% off. Most of the measured lines were read in abstracts, reviews and tables, and no mode in a gap of the host's bands was among them.", "known_error": "No larger cell was tried in this host. In silicon, a cell of this size with this k-mesh mostly gave wavenumbers up to 3% lower than one of 216 sites, and another structure for H beside Pt or Ag. Harder PAW files at 950 eV changed 115 defects' modes by 0.5% on average and 7% at most. Moving every atom changed three defects' by at most 0.2%. A mode near a band's edge can count as local in one cell and not in another, and one can be missed if it's weakly localised, above all in a gap, or if it lies mostly on a displaced neighbour. Under 1,000 cm⁻¹ HSE06's values, which come from its forces, are now and then rough. ", "definitions": "A local mode here lies outside the perfect crystal's phonon bands (over 1% above their top, or in a gap and 2.5% clear of them), and has at least 30% of its kinetic energy on the light atoms and their neighbours. The defect's other atoms may have modes of their own, which are given apart, and only where they were calculated and lie over 2% above the bands. The point group is that of the atoms within about 3 Å of the defect, to 0.05 Å. Modes that it makes degenerate are given as one, at their mean, since the cell's shape and its k-points can split them, and can lower the point group too. Wavenumbers are harmonic unless they're called anharmonic, and are for each element's commonest isotope. Whether a mode shows in infrared absorption or Raman scattering isn't calculated. A light atom's force constants and own wavenumbers are with every other atom held, along its three principal axes, and aren't lines of a spectrum. Its quartiles are those of the wavenumbers among which its kinetic energy along that axis is shared once all atoms move. Inside the host's bands these are rough, since they rest mostly on the perfect crystal's force constants, and are no sharp lines. A small v is a vacancy.", "structure_in_r²SCAN": {"shape": "One Be lies 0.57 Å from a 4-fold site of Al, with 3 As at 2.21 Å. A 4-fold site of As is empty, 3.03 Å from the Be.", "point_group": "C3v", "atoms_Å": {"Be#1": "0.000 0.000 0.000", "As#2": "1.023 1.677 1.023", "As#3": "-1.677 -1.023 1.022", "As#4": "1.022 -1.023 -1.677"}, "largest_force_left_eV/Å": 0.004}, "electrons_in_r²SCAN": {"net_spin_μB": 0, "least_gap_within_one_spin_at_the_k_point_eV": 1.57, "energies_of_other_net_spins_above_it_unrelaxed_with_64_sites_and_one_k_point_eV": {"2 μB": 1.47}}, "top_of_the_host's_phonon_bands_in_r²SCAN": "404 cm⁻¹, from the force constants of a perfect cell of 216 sites. Those lack the long-range field of the longest longitudinal optical waves, which may lie higher, or in a gap. Without that field a gap among the optical bands can also close, and a mode in it then isn't listed.", "local_modes": [{"r²SCAN_wavenumber_cm⁻¹": 557, "degeneracy": 2, "split_in_this_cell_into_cm⁻¹": [557, 557], "lies": "38% above the host's phonon bands", "shares_of_its_kinetic_energy": {"Be#1": 0.92, "As#2": 0.02, "As#3": 0.02, "As#4": 0.02}, "by_method_with_64_sites_and_one_k_point_cm⁻¹": {"r²SCAN": 561, "HSE06": 566, "PBEsol": 574, "RPBE": 587}, "methods'_range_as_%_of_their_mean": 4.5}, {"r²SCAN_wavenumber_cm⁻¹": 303, "degeneracy": 1, "lies": "in the gap between the host's phonon bands, from 217 to 329 cm⁻¹", "shares_of_its_kinetic_energy": {"Be#1": 0.8}, "moves_for_a_longest_of_1": {"Be#1": "-0.58 0.58 -0.58"}, "changes_of_bonds_with_those_moves": {"Be#1–As#2": 0.13, "Be#1–As#4": 0.13, "Be#1–As#3": 0.13}, "direction_of_Be#1's_move": "0° from a ⟨111⟩ direction", "by_method_with_64_sites_and_one_k_point_cm⁻¹": {"r²SCAN": 301, "HSE06": 310, "PBEsol": 283, "RPBE": 290}, "methods'_range_as_%_of_their_mean": 9.1}], "modes_above_the_bands_on_the_defect's_other_atoms": [{"r²SCAN_wavenumber_cm⁻¹": 418, "atom_with_the_largest_share": "Al (20%), 4.9 Å from the nearest light atom, with As at 2.39 Å, As at 2.39 Å and As at 2.39 Å"}], "light_atoms_in_r²SCAN": [{"atom": "Be#1", "neighbours_Å": {"As#2": 2.215, "As#4": 2.215, "As#3": 2.215}, "principal_axes": [{"axis": "-0.38 -0.82 -0.44", "force_constant_eV/Å²": 9.55, "own_wavenumber_cm⁻¹": 537, "quartiles_cm⁻¹": [560, 560, 560]}, {"axis": "0.73 0.04 -0.69", "force_constant_eV/Å²": 9.54, "own_wavenumber_cm⁻¹": 537, "quartiles_cm⁻¹": [560, 560, 560]}, {"axis": "0.58 -0.58 0.58", "force_constant_eV/Å²": 3.11, "own_wavenumber_cm⁻¹": 306, "quartiles_cm⁻¹": [300, 300, 300]}]}], "bonds_by_method_with_64_sites_and_one_k_point_Å": {"mean from Be#1 to As#2, As#4 and As#3": {"r²SCAN": 2.214, "HSE06": 2.211, "PBEsol": 2.203, "RPBE": 2.2}}, "host_crystal": {"primitive_cell_Å": ["2.8394 -2.8394 0.0000", "-2.8394 0.0000 -2.8393", "2.8394 2.8394 0.0000"], "supercell_matrices": {"64 sites": [[-2, -4, -2], [-2, 0, 2], [-2, 0, -2]]}}, "run_times": ["r²SCAN relaxation, force constants and local modes, in VASP, in the small cell, on a 2×2×2 k-mesh (63 atoms): 2,943 s on 32 vCPUs (Intel Xeon).", "r²SCAN relaxation and displacements, in VASP, in the small cell (63 atoms): 399 s on 16 vCPUs (AMD EPYC).", "HSE06 relaxation and displacements, in VASP, in the small cell (63 atoms): 409 s on 32 vCPUs (AMD EPYC).", "PBEsol relaxation and displacements, in VASP, in the small cell (63 atoms): 137 s on 16 vCPUs (AMD EPYC).", "RPBE relaxation and displacements, in VASP, in the small cell (63 atoms): 162 s on 16 vCPUs (Intel Xeon).", "r²SCAN single point at another spin, in VASP, in the small cell (63 atoms): 88 s on 16 vCPUs (AMD EPYC)."]}